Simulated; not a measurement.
{"material": "Pnma YCuS₂(001) on R-3m Bi₂Te₃(0001)", "family": "junctions of semiconductors and insulators", "design": {"substrate": "Bi2Te3", "film": "YCuS2", "fit": 1}, "method": "One abrupt interface between two stoichiometric slabs in vacuum, at 0 K, with the film strained to the substrate. Indices are on the axes of each space group's standard setting. Each crystal was relaxed beforehand in r²SCAN+rVV10 in VASP. The learned potential PET-MAD ranked its faces and endings, and with D3 chose the arrangement, and but for magnetic metals and some other magnets set the film's thinning and inner displacements and each slab's far face, which DFT holds as they are. r²SCAN+rVV10 in our DFT code (PAW, 480 eV, dipole correction) relaxed up to 6 Å on each side of the interface, and the same atoms of each slab alone, for up to three pairs of endings. The values are those of the pair with the highest work of separation less the cost of its two cuts, which is the potential's less what the bare slabs gain in DFT. Band edges are those of the unstrained bulk crystals in HSE06, plus any spin–orbit shift, lined up by the atoms' potentials in each slab's middle, and followed to the interface along any field there. The spin–orbit shifts of Bi₂Te₃ are HSE06's own, on that build. They're how far the whole zone's edges move, against the mean potential, when the coupling is turned on. The spin–orbit shifts of YCuS₂ are from r²SCAN in VASP.", "check_against_measurements": {"summary": "The valence offsets were compared with published measurements on 103 pairs, whatever face was measured, and the conduction offsets on 40, many of them derived from measured gaps. They were 0.91 and 0.93 eV off (root mean square). Half of the valence offsets were within 0.38 eV, but 19 missed by over 1 eV, and the worst by 3.9 eV. Sorted afterwards, those with a face that is said to be made neutral by a partly filled plane, or with a warning of a field, did no better than predicting no change, and those with a gap of over 6 eV were about 1.2 eV off. The work and the dipole are unchecked. About a fifth of the library was added after this comparison: most of its magnets, ordered alloys and semimetals, every crystal of over 24 atoms, and those with Pr, Nd or a noble gas.", "properties": {"valence offset": {"bar": "missed, with a mean error in a change of 0.92 eV, against a bar of 0.35 and 1.76 for predicting no change", "least_change_taken_as_resolved": "0.95 eV"}, "conduction offset": {"bar": "missed, with a mean error in a change of 0.70 eV, against a bar of 0.35 and 1.42 for predicting no change", "least_change_taken_as_resolved": "0.95 eV"}}}, "known_limit": "Our DFT code often warns that a k-mesh, which is shifted off Γ, lacks the crystal's symmetry. For 107 bulk crystals with that warning, the HSE06 gaps were within 0.1 eV of VASP's. Its effect on the slabs is untested.", "warnings": ["Nothing tests how far the two crystals would react in time, or whether this interface could be grown. Other faces, endings or oxygen contents can give very different values."], "caution": "Some of these results are doubtful; see the notes after them.", "substrate": {"formula": "Bi2Te3", "space_group": "R-3m", "lattice_lengths_A": [4.393, 4.393, 31.582], "face": "(0001)", "cells_in_the_ending": 1, "outer_planes_before_relaxing": "Te, Bi at 1.7 Å", "on_the_relaxed_bare_face": "each element's outermost atom lies at a depth of 0.0 Å for Te and 1.7 Å for Bi", "hse06_gap_eV": 0.08, "r2scan_rvv10_gap_without_spin_orbit_coupling_eV": 0.72, "spin_orbit_coupling_included": true, "bare_ionisation_energy_eV": 5.29, "bare_electron_affinity_eV": 5.21}, "film": {"formula": "YCuS2", "space_group": "Pnma", "lattice_lengths_A": [13.398, 3.93, 6.229], "face": "(001)", "cells_in_the_ending": 1, "outer_planes_before_relaxing": "Cu, S₂ at 0.8 Å, Y₂ at 2.3 Å (the cut goes through a plane of S₄, and leaves it partly filled, with S₂)", "on_the_relaxed_bare_face": "each element's outermost atom lies at a depth of 0.0 Å for Cu, 0.3 Å for S and 1.8 Å for Y", "note": "The lattice lengths are the unstrained crystal's, and the bare levels the strained film's.", "hse06_gap_eV": 2.65, "r2scan_rvv10_gap_without_spin_orbit_coupling_eV": 1.89, "spin_orbit_coupling_included": true, "bare_ionisation_energy_eV": 6.16, "bare_electron_affinity_eV": 3.51}, "fit": "2 cells of YCuS₂(001) on 6 of Bi₂Te₃(0001), with [010] along [10-10], in 100.3 Å² and 186 atoms; the film is strained by −1.6% and −3.2% in the plane and +2.1% along its normal", "values": {"valence_offset_eV": -0.48, "conduction_offset_eV": 2.08, "work_of_separation_J_per_m2": 0.26, "shortest_distance_across_A": 2.66, "interface_dipole_eV": 0.39, "alignment": "straddling (type I), with the lower conduction edge in Bi₂Te₃ and the higher valence edge in Bi₂Te₃"}, "standard_errors": {}, "definitions": {"valence_offset_eV": "The film's valence edge less the substrate's.", "conduction_offset_eV": "The film's conduction edge less the substrate's.", "work_of_separation_J_per_m2": "The energy to part the interface into two relaxed slabs, with the film still strained.", "shortest_distance_across_A": "The shortest distance between an atom of the substrate and one of the film.", "interface_dipole_eV": "How far joining raises the film's levels against the substrate's, from where a common vacuum level puts them."}, "search": ["the learned potential PET-MAD, with D3's dispersion, relaxed 32 placings, and has a work of separation of 0.30 J/m² for this one", "Bi₂Te₃ ends, before relaxing and in one cell of its face, in Te, Bi at 1.7 Å", "YCuS₂ ends, before relaxing and in one cell of its face, in Cu, S₂ at 0.8 Å, Y₂ at 2.3 Å (the cut goes through a plane of S₄, and leaves it partly filled, with S₂)"], "other_endings": [], "bonding": "shortest distance across 2.66 Å (Cu–Te, the film's atom first); contacts within 1.17 times their covalent radii and 0.7 Å of both atoms' shortest: Cu–Te 2.0 per nm² at 2.66–2.68 Å", "structure": {"cell_A": [[0.0, 7.609, 0.0], [-13.18, 0.0, 0.0], [0.0, 0.0, 64.8]], "symbols": "Te Bi Te Bi Te Te Bi Te Bi Te Te Bi Te Bi Te Te Bi Te Bi Te Te Bi Te Bi Te Te Bi Te Bi Te Te Bi Te Bi Te Te Bi Te Bi Te Te Bi Te Bi Te Te Bi Te Bi Te Te Bi Te Bi Te Te Bi Te Bi Te Te Bi Te Bi Te Te Bi Te Bi Te Te Bi Te Bi Te Te Bi Te Bi Te Te Bi Te Bi Te Te Bi Te Bi Te Cu S S Y Y Cu S S S S Cu Y Y Cu S S S S Cu Y Y Cu S S S S Cu Y Y Cu S S S S Cu Y Y Cu S S S S Cu Y Y S S Cu Cu S S Y Y Cu S S S S Cu Y Y Cu S S S S Cu Y Y Cu S S S S Cu Y Y Cu S S S S Cu Y Y Cu S S S S Cu Y Y S S Cu", "substrate_atoms": 90, "positions_from_the_learned_potential_A": [[-8.78, 0.0, 6.78], [-6.58, 1.27, 8.48], [-8.78, 2.54, 10.55], [-8.79, 0.0, 12.59], [-6.59, 1.27, 14.3], [-8.79, 2.54, 17.32], [-6.59, 3.8, 19.04], [-6.59, 1.27, 21.07], [-8.79, 2.54, 23.11], [-6.59, 3.8, 24.83], [-6.59, 1.27, 27.84], [-8.79, 2.54, 29.56], [-8.83, 7.59, 31.61], [-6.61, 1.23, 33.66], [-8.78, 2.51, 35.42], [-10.98, 3.81, 6.78], [-8.78, 5.08, 8.48], [-10.98, 6.34, 10.55], [-10.98, 3.8, 12.59], [-8.79, 5.07, 14.3], [-10.98, 6.34, 17.32], [-8.79, 7.61, 19.04], [-8.79, 5.07, 21.07], [-10.98, 6.34, 23.11], [-8.79, 7.61, 24.83], [-8.79, 5.07, 27.84], [-10.98, 6.34, 29.56], [-10.94, 3.78, 31.59], [-8.79, 5.06, 33.72], [-10.98, 6.33, 35.42], [-4.39, 0.0, 6.78], [-2.19, 1.27, 8.48], [-4.39, 2.54, 10.55], [-4.39, 0.0, 12.59], [-2.2, 1.27, 14.3], [-4.39, 2.54, 17.32], [-2.2, 3.8, 19.04], [-2.2, 1.27, 21.07], [-4.39, 2.54, 23.11], [-2.2, 3.8, 24.83], [-2.2, 1.27, 27.84], [-4.39, 2.54, 29.56], [-4.42, 7.6, 31.59], [-2.25, 1.29, 33.61], [-4.46, 2.5, 35.35], [-6.58, 3.81, 6.78], [-4.39, 5.08, 8.48], [-6.59, 6.34, 10.55], [-6.59, 3.8, 12.59], [-4.39, 5.07, 14.3], [-6.59, 6.34, 17.32], [-4.39, 7.61, 19.04], [-4.39, 5.07, 21.07], [-6.59, 6.34, 23.11], [-4.39, 7.61, 24.83], [-4.39, 5.07, 27.84], [-6.59, 6.34, 29.56], [-6.58, 3.81, 31.63], [-4.46, 5.01, 33.68], [-6.58, 6.33, 35.42], [-13.17, 0.0, 6.78], [-10.98, 1.27, 8.48], [-13.18, 2.54, 10.55], [-13.18, 0.0, 12.59], [-10.98, 1.27, 14.3], [-13.18, 2.54, 17.32], [-10.98, 3.8, 19.04], [-10.98, 1.27, 21.07], [-13.18, 2.54, 23.11], [-10.98, 3.8, 24.83], [-10.98, 1.27, 27.84], [-0.0, 2.54, 29.56], [-0.0, 0.03, 31.6], [-10.93, 1.23, 33.68], [-0.09, 2.57, 35.29], [-2.19, 3.81, 6.78], [-13.17, 5.08, 8.48], [-2.19, 6.34, 10.55], [-2.2, 3.8, 12.59], [-0.0, 5.07, 14.3], [-2.2, 6.34, 17.32], [-0.0, 7.61, 19.04], [-0.0, 5.07, 21.07], [-2.2, 6.34, 23.11], [-0.0, 7.61, 24.83], [-13.18, 5.07, 27.84], [-2.2, 6.34, 29.56], [-2.19, 3.82, 31.61], [-13.14, 5.13, 33.61], [-2.09, 6.35, 35.31], [-7.64, 2.58, 58.02], [-6.46, 0.68, 57.62], [-9.82, 2.59, 57.75], [-5.57, 2.58, 55.88], [-9.05, 0.68, 56.17], [-0.02, 0.68, 54.84], [-4.44, 0.68, 54.47], [-7.74, 2.58, 54.42], [-1.12, 2.58, 54.43], [-11.03, 0.68, 54.38], [-6.57, 0.68, 53.58], [-2.32, 0.67, 52.82], [-11.95, 2.58, 52.78], [-7.72, 2.58, 52.05], [-3.25, 2.57, 51.26], [-0.01, 0.68, 51.23], [-6.6, 0.68, 51.22], [-9.83, 2.58, 51.19], [-1.14, 2.58, 50.4], [-5.37, 2.6, 49.64], [-8.9, 0.67, 49.63], [-13.14, 0.7, 48.86], [-4.44, 0.7, 48.07], [-7.67, 2.59, 48.05], [-1.08, 2.59, 48.04], [-11.03, 0.7, 48.01], [-6.54, 0.69, 47.22], [-2.31, 0.68, 46.46], [-11.96, 2.6, 46.45], [-7.72, 2.58, 45.68], [-3.25, 2.57, 44.9], [-0.01, 0.68, 44.87], [-6.6, 0.68, 44.86], [-9.83, 2.58, 44.83], [-1.13, 2.59, 44.04], [-5.37, 2.58, 43.31], [-8.92, 0.68, 43.25], [-13.12, 0.69, 42.5], [-4.43, 0.69, 41.72], [-7.71, 2.58, 41.65], [-1.15, 2.59, 41.69], [-11.02, 0.7, 41.56], [-6.6, 0.68, 41.25], [-2.42, 0.69, 39.95], [-12.21, 2.58, 40.15], [-3.18, 2.59, 38.38], [-13.16, 0.64, 38.51], [-1.01, 2.58, 37.78], [-7.64, 6.39, 58.02], [-6.46, 4.49, 57.62], [-9.82, 6.39, 57.75], [-5.57, 6.39, 55.88], [-9.05, 4.49, 56.17], [-0.02, 4.48, 54.84], [-4.44, 4.49, 54.47], [-7.74, 6.39, 54.42], [-1.12, 6.38, 54.43], [-11.03, 4.49, 54.38], [-6.57, 4.49, 53.58], [-2.32, 4.48, 52.82], [-11.95, 6.39, 52.78], [-7.72, 6.39, 52.05], [-3.25, 6.38, 51.26], [-0.01, 4.49, 51.23], [-6.6, 4.49, 51.22], [-9.83, 6.38, 51.19], [-1.14, 6.39, 50.4], [-5.37, 6.4, 49.64], [-8.9, 4.48, 49.63], [-13.14, 4.5, 48.86], [-4.44, 4.5, 48.07], [-7.67, 6.39, 48.05], [-1.08, 6.39, 48.04], [-11.03, 4.5, 48.01], [-6.54, 4.5, 47.22], [-2.31, 4.48, 46.46], [-11.96, 6.4, 46.45], [-7.72, 6.38, 45.68], [-3.25, 6.38, 44.9], [-0.01, 4.49, 44.87], [-6.6, 4.49, 44.86], [-9.83, 6.38, 44.83], [-1.13, 6.39, 44.04], [-5.36, 6.39, 43.3], [-8.92, 4.48, 43.25], [-13.1, 4.48, 42.51], [-4.43, 4.48, 41.72], [-7.71, 6.38, 41.65], [-1.14, 6.39, 41.7], [-11.01, 4.47, 41.55], [-6.6, 4.48, 41.25], [-2.43, 4.49, 39.94], [-12.18, 6.39, 40.18], [-3.41, 6.4, 38.52], [-13.16, 4.53, 38.51], [-1.25, 6.39, 37.84]], "relaxed_positions_A": [[-8.78, 0.0, 6.78], [-6.58, 1.27, 8.48], [-8.78, 2.54, 10.55], [-8.79, 0.0, 12.59], [-6.59, 1.27, 14.3], [-8.79, 2.54, 17.32], [-6.59, 3.8, 19.04], [-6.59, 1.27, 21.07], [-8.79, 2.54, 23.11], [-6.59, 3.8, 24.83], [-6.59, 1.27, 27.84], [-8.79, 2.54, 29.56], [-8.83, 7.59, 31.62], [-6.59, 1.24, 33.65], [-8.79, 2.51, 35.39], [-10.98, 3.81, 6.78], [-8.78, 5.08, 8.48], [-10.98, 6.34, 10.55], [-10.98, 3.8, 12.59], [-8.79, 5.07, 14.3], [-10.98, 6.34, 17.32], [-8.79, 7.61, 19.04], [-8.79, 5.07, 21.07], [-10.98, 6.34, 23.11], [-8.79, 7.61, 24.83], [-8.79, 5.07, 27.84], [-10.98, 6.34, 29.56], [-10.95, 3.78, 31.59], [-8.79, 5.07, 33.7], [-10.99, 6.32, 35.39], [-4.39, 0.0, 6.78], [-2.19, 1.27, 8.48], [-4.39, 2.54, 10.55], [-4.39, 0.0, 12.59], [-2.2, 1.27, 14.3], [-4.39, 2.54, 17.32], [-2.2, 3.8, 19.04], [-2.2, 1.27, 21.07], [-4.39, 2.54, 23.11], [-2.2, 3.8, 24.83], [-2.2, 1.27, 27.84], [-4.39, 2.54, 29.56], [-4.42, 7.59, 31.59], [-2.23, 1.27, 33.6], [-4.45, 2.49, 35.34], [-6.58, 3.81, 6.78], [-4.39, 5.08, 8.48], [-6.59, 6.34, 10.55], [-6.59, 3.8, 12.59], [-4.39, 5.07, 14.3], [-6.59, 6.34, 17.32], [-4.39, 7.61, 19.04], [-4.39, 5.07, 21.07], [-6.59, 6.34, 23.11], [-4.39, 7.61, 24.83], [-4.39, 5.07, 27.84], [-6.59, 6.34, 29.56], [-6.58, 3.81, 31.64], [-4.44, 5.01, 33.66], [-6.58, 6.32, 35.39], [-13.17, 0.0, 6.78], [-10.98, 1.27, 8.48], [-13.18, 2.54, 10.55], [-13.18, 0.0, 12.59], [-10.98, 1.27, 14.3], [-13.18, 2.54, 17.32], [-10.98, 3.8, 19.04], [-10.98, 1.27, 21.07], [-13.18, 2.54, 23.11], [-10.98, 3.8, 24.83], [-10.98, 1.27, 27.84], [0.0, 2.54, 29.56], [0.0, 0.02, 31.59], [-10.95, 1.24, 33.66], [-0.09, 2.56, 35.3], [-2.19, 3.81, 6.78], [-13.17, 5.08, 8.48], [-2.19, 6.34, 10.55], [-2.2, 3.8, 12.59], [0.0, 5.07, 14.3], [-2.2, 6.34, 17.32], [0.0, 7.61, 19.04], [0.0, 5.07, 21.07], [-2.2, 6.34, 23.11], [0.0, 7.61, 24.83], [-13.18, 5.07, 27.84], [-2.2, 6.34, 29.56], [-2.19, 3.82, 31.6], [-13.16, 5.1, 33.6], [-2.09, 6.34, 35.33], [-7.64, 2.58, 58.03], [-6.46, 0.68, 57.63], [-9.82, 2.59, 57.76], [-5.57, 2.59, 55.89], [-9.05, 0.68, 56.18], [-0.02, 0.68, 54.84], [-4.44, 0.68, 54.48], [-7.74, 2.59, 54.42], [-1.12, 2.58, 54.44], [-11.03, 0.68, 54.39], [-6.57, 0.69, 53.59], [-2.32, 0.68, 52.83], [-11.95, 2.59, 52.79], [-7.72, 2.59, 52.06], [-3.24, 2.58, 51.26], [-0.01, 0.69, 51.24], [-6.6, 0.68, 51.22], [-9.83, 2.58, 51.2], [-1.14, 2.58, 50.41], [-5.37, 2.6, 49.65], [-8.9, 0.68, 49.63], [-13.14, 0.7, 48.87], [-4.44, 0.7, 48.08], [-7.67, 2.59, 48.05], [-1.08, 2.59, 48.05], [-11.03, 0.7, 48.02], [-6.54, 0.7, 47.23], [-2.31, 0.68, 46.47], [-11.96, 2.6, 46.46], [-7.72, 2.58, 45.69], [-3.24, 2.58, 44.91], [-0.01, 0.69, 44.88], [-6.6, 0.68, 44.87], [-9.83, 2.58, 44.84], [-1.14, 2.59, 44.05], [-5.37, 2.59, 43.3], [-8.9, 0.68, 43.27], [-13.13, 0.69, 42.52], [-4.43, 0.69, 41.73], [-7.7, 2.58, 41.65], [-1.15, 2.59, 41.7], [-11.02, 0.7, 41.58], [-6.6, 0.68, 41.27], [-2.42, 0.69, 39.95], [-12.19, 2.59, 40.17], [-3.18, 2.59, 38.37], [-13.14, 0.64, 38.5], [-1.01, 2.59, 37.8], [-7.64, 6.39, 58.03], [-6.46, 4.49, 57.63], [-9.82, 6.39, 57.76], [-5.57, 6.39, 55.89], [-9.05, 4.49, 56.18], [-0.02, 4.49, 54.84], [-4.44, 4.49, 54.48], [-7.74, 6.39, 54.42], [-1.12, 6.39, 54.44], [-11.03, 4.49, 54.39], [-6.57, 4.49, 53.59], [-2.32, 4.48, 52.83], [-11.95, 6.39, 52.79], [-7.72, 6.39, 52.06], [-3.24, 6.38, 51.26], [-0.01, 4.49, 51.24], [-6.6, 4.49, 51.22], [-9.83, 6.38, 51.2], [-1.14, 6.39, 50.41], [-5.37, 6.4, 49.65], [-8.9, 4.48, 49.63], [-13.14, 4.5, 48.87], [-4.44, 4.51, 48.08], [-7.67, 6.39, 48.05], [-1.08, 6.39, 48.05], [-11.03, 4.51, 48.02], [-6.54, 4.5, 47.23], [-2.31, 4.48, 46.47], [-11.96, 6.4, 46.46], [-7.72, 6.39, 45.69], [-3.24, 6.38, 44.91], [-0.01, 4.49, 44.88], [-6.6, 4.49, 44.87], [-9.83, 6.38, 44.84], [-1.13, 6.39, 44.05], [-5.36, 6.39, 43.3], [-8.9, 4.48, 43.27], [-13.13, 4.48, 42.52], [-4.43, 4.48, 41.73], [-7.7, 6.39, 41.65], [-1.15, 6.39, 41.71], [-11.02, 4.48, 41.58], [-6.61, 4.49, 41.27], [-2.42, 4.49, 39.95], [-12.18, 6.39, 40.2], [-3.4, 6.4, 38.52], [-13.14, 4.53, 38.5], [-1.22, 6.39, 37.86]], "largest_force_eV_per_A": 0.035}, "notes_on_the_results": {"warnings": ["Spin–orbit coupling may close or invert Bi₂Te₃'s gap, so its edges may be out by a few tenths of an eV.", "In the slab of YCuS₂, the elements' potentials have shifted from the bulk's by amounts that differ by 0.27 eV, and their mean places its edges.", "YCuS₂'s bare levels, and so the dipole, are those of its partly filled plane, and may be far from a real surface's. So may the line-up, where the crystals hardly bond.", "The comparison with measurements had no search of the whole zone, and took every spin–orbit shift from r²SCAN, so it doesn't test how the edges of Bi₂Te₃ are found here."]}, "run_times": ["structure search with the learned potential PET-MAD and D3 (186 atoms): 365 s on 16 vCPUs (AMD EPYC).", "r²SCAN+rVV10 potentials and edges of a bulk crystal in our DFT code, 2 runs (5 to 16 atoms): 5 to 7 s each on 16 vCPUs (AMD EPYC).", "HSE06 band edges of a bulk crystal in our DFT code, 2 runs (5 to 16 atoms): 10 s each on 16 vCPUs (AMD EPYC).", "r²SCAN+rVV10 relaxation of a slab in our DFT code, 3 runs (90 to 186 atoms): 92 to 502 s each on 16 vCPUs (Intel Xeon).", "r²SCAN+rVV10 single point of a slab in our DFT code (186 atoms): 319 s on 60 vCPUs (Intel Xeon).", "r²SCAN+rVV10 single point of a slab in our DFT code, 2 runs (90 to 96 atoms): 105 to 390 s each on 16 vCPUs (Intel Xeon).", "HSE06 band edges of Bi₂Te₃, at listed points and over the zone, in our DFT code (5 atoms): 14 s on 16 vCPUs (AMD EPYC).", "HSE06 band edges of Bi₂Te₃ over the zone, without and with spin–orbit coupling, each started from r²SCAN, in our DFT code (5 atoms): 174 s on 16 vCPUs (Intel Xeon).", "HSE06 band edges of YCuS₂, at listed points and over the zone, in our DFT code (16 atoms): 17 s on 16 vCPUs (AMD EPYC)."]}